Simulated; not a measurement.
{"series": "Paramagnetic pairs with an interstitial Fe in silicon, at the charge +1", "what_changes": "its partner (a small v is a vacancy)", "about": "These values are gathered from the members' own records, and the series may have further members that aren't given here. A pair of members is compared in the methods that have both. The methods disagree on it if two put it in opposite orders, each by more than any stated margin, and it's otherwise too close to tell if one is within that margin. Signs are counted likewise. A percentage is null where the mean size is within the margin. Agreement between methods doesn't show that they're right.", "quantities": [{"quantity": "the principal hyperfine coupling of ²⁹Si, for the shell and along the axis where it's largest in HSE06, in MHz", "methods_and_checks": ["These are calculated by DFT in VASP, in HSE06, a dielectric-dependent PBE0, r²SCAN and PBEsol, all at HSE06's static structure, with no spin–orbit coupling. Even in the hybrids, a small isotropic part can be off by tens of per cent or more for that reason, as each record's tests on radicals show. Each cell has one k-point. For the same spin density a coupling goes as 1/S. Against measured couplings, HSE06's median error in size was 7% for nuclei other than transition-metal guests' own, which passed our check, and 39% for those, which missed it: d³ and d⁵ ions were too small, and the d⁷ and d⁸ ions of Co, Ni and Cu too large."], "members": [{"member": "Al_Si, S = 2", "note": "In PBEsol this coupling differs between the one k-point and a mesh by 15% of the larger.", "HSE06": -17.2, "DD-PBE0": -15.3, "r²SCAN": -17.5, "PBEsol": -12.2}, {"member": "Au_Si, S = 1", "note": "has opposed spins. In PBEsol its spin has another shape than in HSE06, and is probably another state's.", "HSE06": 60.7, "DD-PBE0": 41.0, "r²SCAN": 50.4, "PBEsol": 24.4}, {"member": "B_Si, S = 2", "note": "In PBEsol this coupling differs between the one k-point and a mesh by 23% of the larger.", "HSE06": -12.2, "DD-PBE0": -12.3, "r²SCAN": -12.9, "PBEsol": -10.4}, {"member": "Ga_Si, S = 2", "note": "In PBEsol this coupling differs between the one k-point and a mesh by 15% of the larger.", "HSE06": -15.7, "DD-PBE0": -14.6, "r²SCAN": -16.5, "PBEsol": -11.8}, {"member": "Ge_Si, S = 3/2", "note": "In PBEsol this coupling differs between the one k-point and a mesh by 30% of the larger.", "HSE06": -8.25, "DD-PBE0": -8.63, "r²SCAN": -9.45, "PBEsol": -5.44}, {"member": "H_i, S = 1", "note": "In PBEsol this coupling differs between the one k-point and a mesh by 61% of the larger.", "HSE06": 44.1, "DD-PBE0": 20.6, "r²SCAN": 18.2, "PBEsol": 5.41}, {"member": "In_Si, S = 2", "note": "In PBEsol its spin has another shape than in HSE06, and is probably another state's.", "HSE06": -10.0, "DD-PBE0": -8.79, "r²SCAN": -11.8, "PBEsol": -7.14}, {"member": "Sn_Si, S = 3/2", "note": "In PBEsol this coupling differs between the one k-point and a mesh by 14% of the larger.", "HSE06": -5.76, "DD-PBE0": -6.0, "r²SCAN": -5.35, "PBEsol": -5.73}], "agreement": {"margin": 1.0, "all methods": {"on_each_member's_sign": {"agree": 8, "disagree": 0}, "on_each_pair's_order": {"agree": 25, "disagree": 0, "too_close_to_tell": 3}}, "DD-PBE0 against HSE06": {"on_each_member's_sign": {"agree": 8, "disagree": 0}, "on_each_pair's_order": {"agree": 26, "disagree": 0, "too_close_to_tell": 2}, "mean_difference": -4.96, "mean_absolute_difference_as_percent_of_the_mean_size": 27.7, "mean_absolute_difference_in_changes_between_members_as_percent_of_their_mean_size": 33.2}, "r²SCAN against HSE06": {"on_each_member's_sign": {"agree": 8, "disagree": 0}, "on_each_pair's_order": {"agree": 27, "disagree": 0, "too_close_to_tell": 1}, "mean_difference": -5.07, "mean_absolute_difference_as_percent_of_the_mean_size": 23.8, "mean_absolute_difference_in_changes_between_members_as_percent_of_their_mean_size": 27.5}, "PBEsol against HSE06": {"on_each_member's_sign": {"agree": 8, "disagree": 0}, "on_each_pair's_order": {"agree": 26, "disagree": 0, "too_close_to_tell": 2}, "mean_difference": -7.32, "mean_absolute_difference_as_percent_of_the_mean_size": 52.6, "mean_absolute_difference_in_changes_between_members_as_percent_of_their_mean_size": 59.7}}}]}